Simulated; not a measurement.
{"property": "how strain changes a point defect's energies", "host": "diamond", "formula": "C", "defect": "B on a site of C paired with an interstitial H", "symbol": "B_C–H_i", "method": "Plane-wave PAW DFT, in a supercell of 256 sites with one k-point away from Γ, Gaussian smearing of 0.01 eV and no symmetry, at 0 K and without vibrations, dispersion or spin–orbit coupling. Each charge starts from its own lowest site, structure and spin, which a search of many sites, rebonded shapes and random moves had found in r²SCAN and HSE06, without strain and with an older build. HSE06 relaxed the atoms to 0.005 eV/Å without strain, and to 0.01 at each strain of the series. DD-r²SCAN and r²SCAN each moved the atoms again, without strain. Each method has its own lattice and elastic constants, and its cutoff's middle is 510 eV in HSE06, 570 eV in DD-r²SCAN and 570 eV in r²SCAN. DD-r²SCAN is a dielectric-dependent global hybrid on r²SCAN, whose 17.3% of exact exchange is the inverse of r²SCAN's optical permittivity. G₀W₀ gives only the slope of the host's gap, on r²SCAN's orbitals and lattice and among 6×6×6 k-points. Each relaxed cell was searched for lower electronic states, with an open shell's net spin held. A strained one starts from the unstrained structure and magnetic order, so another form may come lower under strain. Dipoles come from the stress less the perfect supercell's, averaged over the defect's own symmetry. Charged formation energies have Kumagai and Oba's correction, with r²SCAN's static permittivity and its slope in the strain. Their dipoles take the band edge's own slope, in place of the program's estimated offset.", "known_error": "Against measurements, and as a share of their mean size, HSE06 missed the volumes of 12 dopants in Si, Ge, GaAs and diamond by 20% on average, the pressure shifts of 16 levels in Si, Ge, GaAs and InP by 19%, and the traceless dipoles of 6 defects in Si and diamond by 26%, with every clear sign right. Most of those levels' shifts are largely the band's own. No other host was checked, and so no oxide or nitride.", "definitions": "Strain and stress are positive in tension. The conventional cell's a lies along x and its b in the plane of x and y, and tensors are listed as xx, yy, zz, yz, xz and xy. The elastic dipole is minus the formation energy's slope in the strain, with the atoms' chemical potentials fixed. The relaxation volume is that energy's slope in the pressure, where 1 Å³ is 6.24 meV/GPa. It's the crystal's change of volume at a fixed number of sites. An atom's listed neighbours are only its nearest, and may leave out bonds that are over about a tenth longer. A charged defect's values depend on where its electrons go, and have the Fermi level tied to the valence band's top unless they name the conduction band. Where a strain splits either edge, dipoles and slopes take its mean, while the series takes the highest valence state and the lowest conduction one. Under biaxial strain the crystal is a film on the named plane with a free face, and under uniaxial stress a bar along the named direction with free sides, both by linear elasticity. Slopes are for the printed orientation under each equivalent plane or direction. The series takes at each sign the one that lowers the energy most, as if the defect could turn. Each charge is oriented and turned by itself, so the difference of two charges' printed slopes needn't be a level's.", "notes": ["At the charge -1: In the search this pair lay above its separated parts at every Fermi level, so it isn't bound, and would last only while they can't move.", "At the charge -2: In the search this pair lay above its separated parts at every Fermi level, so it isn't bound, and would last only while they can't move."], "host_crystal": {"space_group": "Fd-3m", "a_b_c_Å": {"HSE06": [3.546, 3.546, 3.546], "DD-r²SCAN": [3.546, 3.546, 3.546], "r²SCAN": [3.56, 3.56, 3.56]}, "volume_per_atom_Å3": {"HSE06": 5.57, "DD-r²SCAN": 5.57, "r²SCAN": 5.64}, "bulk_modulus_GPa": {"HSE06": 470, "DD-r²SCAN": 471, "r²SCAN": 451}, "elastic_constants_in_HSE06_GPa": {"C11": 1138, "C12": 137, "C44": 609}, "band_gap_eV": {"HSE06": 5.33, "DD-r²SCAN": 5.62, "r²SCAN": 4.36}, "gap_under_pressure_meV_per_GPa": {"HSE06": 5.3, "DD-r²SCAN": 5.5, "r²SCAN": 5.2, "G₀W₀": 6.2}, "dipole_to_add_per_unit_charge_for_the_conduction_band_in_HSE06_eV": [2.5, 2.5, 2.5, 0.0, 0.0, 0.0]}, "states": [{"charge": 0, "net_spin_μB": 0, "structure_in_HSE06": {"point_group_within_0.04_Å": "m", "in_words": "One H lies between the sites, with 1 C at 1.14 Å and 1 B at 1.19 Å. One B has 1 H at 1.19 Å and 3 C at 1.53 to 1.61 Å, and lies 0.18 Å from a site of C, which in the perfect crystal has 4 neighbours at a mean 1.53 Å.", "nearest_atoms_Å": ["B 0.12 -0.12 0.57", "H -0.12 0.12 -0.57", "C -0.92 0.92 -0.55", "C 0.97 0.88 1.36", "C -0.88 -0.97 1.36", "C 0.98 -0.98 -0.47"]}, "Bader_charges_and_volumes_in_HSE06": "H -0.11 e and 1.9 Å³; B +1.96 e and 1.9 Å³", "elastic_dipole_eV": {"HSE06": [11.5, 11.5, 14.0, -2.5, 2.5, -0.6], "DD-r²SCAN": [11.9, 11.9, 14.5, -2.9, 2.9, -0.9], "r²SCAN": [11.6, 11.6, 14.2, -2.9, 2.9, -0.9]}, "relaxation_volume_Å3": {"HSE06": 4.2, "DD-r²SCAN": 4.3, "r²SCAN": 4.4}, "slopes_of_the_formation_energy": {"meV_per_%_of_biaxial_strain": {"(0 0 1)": {"HSE06": -196, "DD-r²SCAN": -205, "r²SCAN": -201}, "(0 1 0), (1 0 0)": {"HSE06": -228, "DD-r²SCAN": -238, "r²SCAN": -233}}, "meV_per_%_of_strain_under_uniaxial_stress": {"[1 1 0]": {"HSE06": -92, "DD-r²SCAN": -93, "r²SCAN": -90}, "[1 -1 0]": {"HSE06": -103, "DD-r²SCAN": -110, "r²SCAN": -108}, "[1 0 -1], [0 1 1]": {"HSE06": -88, "DD-r²SCAN": -89, "r²SCAN": -86}, "[1 0 1], [0 1 -1]": {"HSE06": -138, "DD-r²SCAN": -147, "r²SCAN": -144}}}}, {"charge": -1, "net_spin_μB": 1, "structure_in_HSE06": {"point_group_within_0.04_Å": "m", "in_words": "One H lies between the sites, with 2 C at 1.12 to 1.14 Å. One B has 4 C at 1.53 to 1.58 Å, and lies on a site of C, which in the perfect crystal has 4 neighbours at a mean 1.53 Å. The host's other largest moves are C by 0.37 Å and C by 0.35 Å. The largest moments, in μB, are 0.32 on C and 0.27 on C.", "nearest_atoms_Å": ["B 0.67 -0.18 0.67", "H -0.67 0.18 -0.67", "C -1.35 -0.41 -1.35", "C -0.07 0.94 -0.07", "C 1.57 0.71 1.57", "C 1.52 -1.10 -0.29", "C -0.29 -1.10 1.52"]}, "Bader_charges_and_volumes_in_HSE06": "H +0.12 e and 1.6 Å³; B +1.97 e and 1.8 Å³", "elastic_dipole_eV": {"HSE06": [18.4, 21.5, 18.4, 10.7, 9.2, 10.7], "DD-r²SCAN": [18.6, 21.7, 18.6, 10.9, 9.4, 10.9], "r²SCAN": [17.9, 21.0, 17.9, 10.7, 9.2, 10.7]}, "relaxation_volume_Å3": {"HSE06": 6.6, "DD-r²SCAN": 6.7, "r²SCAN": 6.7}, "relaxation_volume_with_the_Fermi_level_at_the_conduction_band_Å3": {"HSE06": 5.8, "DD-r²SCAN": 5.8, "r²SCAN": 5.9}, "slopes_of_the_formation_energy": {"meV_per_%_of_biaxial_strain": {"(0 0 1), (1 0 0)": {"HSE06": -355, "DD-r²SCAN": -361, "r²SCAN": -350}, "(0 1 0)": {"HSE06": -317, "DD-r²SCAN": -323, "r²SCAN": -314}}, "meV_per_%_of_strain_under_uniaxial_stress": {"[1 1 0], [0 1 1]": {"HSE06": -284, "DD-r²SCAN": -289, "r²SCAN": -281}, "[1 -1 0], [0 1 -1]": {"HSE06": -67, "DD-r²SCAN": -68, "r²SCAN": -65}, "[1 0 -1]": {"HSE06": -64, "DD-r²SCAN": -65, "r²SCAN": -61}, "[1 0 1]": {"HSE06": -250, "DD-r²SCAN": -255, "r²SCAN": -248}}}}, {"charge": -2, "net_spin_μB": 0, "structure_in_HSE06": {"point_group_within_0.04_Å": "m", "in_words": "One H lies between the sites, with 2 C at 1.11 to 1.22 Å. One B has 4 C at 1.52 to 1.58 Å, and lies on a site of C, which in the perfect crystal has 4 neighbours at a mean 1.53 Å. The host's other largest moves are C by 0.42 Å and C by 0.38 Å.", "nearest_atoms_Å": ["B 0.68 -0.21 0.68", "H -0.68 0.21 -0.68", "C -0.06 0.90 -0.06", "C -1.38 -0.50 -1.38", "C 1.58 0.66 1.58", "C 1.53 -1.15 -0.28", "C -0.28 -1.15 1.53"]}, "Bader_charges_and_volumes_in_HSE06": "H +0.24 e and 1.4 Å³; B +1.98 e and 1.8 Å³", "elastic_dipole_eV": {"HSE06": [20.2, 23.9, 20.2, 13.4, 11.5, 13.4], "DD-r²SCAN": [20.4, 24.2, 20.4, 13.6, 11.7, 13.6], "r²SCAN": [19.7, 23.4, 19.7, 13.2, 11.4, 13.2]}, "relaxation_volume_Å3": {"HSE06": 7.3, "DD-r²SCAN": 7.4, "r²SCAN": 7.4}, "relaxation_volume_with_the_Fermi_level_at_the_conduction_band_Å3": {"HSE06": 5.6, "DD-r²SCAN": 5.6, "r²SCAN": 5.8}, "slopes_of_the_formation_energy": {"meV_per_%_of_biaxial_strain": {"(0 0 1), (1 0 0)": {"HSE06": -393, "DD-r²SCAN": -401, "r²SCAN": -388}, "(0 1 0)": {"HSE06": -348, "DD-r²SCAN": -355, "r²SCAN": -344}}, "meV_per_%_of_strain_under_uniaxial_stress": {"[1 1 0], [0 1 1]": {"HSE06": -329, "DD-r²SCAN": -336, "r²SCAN": -325}, "[1 -1 0], [0 1 -1]": {"HSE06": -60, "DD-r²SCAN": -61, "r²SCAN": -58}, "[1 0 -1]": {"HSE06": -56, "DD-r²SCAN": -57, "r²SCAN": -54}, "[1 0 1]": {"HSE06": -288, "DD-r²SCAN": -294, "r²SCAN": -285}}}}], "levels": [{"transition": "(0/-1)", "above_the_valence_band_eV": {"HSE06": 4.32, "DD-r²SCAN": 4.29, "r²SCAN": 3.54}, "growth_of_its_distance_from_the_valence_band_meV_per_GPa": {"HSE06": 15, "DD-r²SCAN": 15, "r²SCAN": 14}, "growth_of_its_distance_from_the_conduction_band_meV_per_GPa": {"HSE06": -10, "DD-r²SCAN": -9, "r²SCAN": -9}}, {"transition": "(-1/-2)", "notes": ["In r²SCAN it lies outside the gap."], "above_the_valence_band_eV": {"HSE06": 5.07, "DD-r²SCAN": 5.26, "r²SCAN": 4.45}, "growth_of_its_distance_from_the_valence_band_meV_per_GPa": {"HSE06": 4, "DD-r²SCAN": 4, "r²SCAN": 4}, "growth_of_its_distance_from_the_conduction_band_meV_per_GPa": {"HSE06": 1, "DD-r²SCAN": 1, "r²SCAN": 1}}], "agreement_of_the_methods": "Each of the defect's volumes and slopes has 3 methods. Of the 26 that aren't close to zero, they agree on every sign, and their range is a median 3% of the largest size. They agree on the order of the charges' volumes.", "series_in_HSE06": {"hydrostatic_pressure": {"volume_change_%": [-1.5, 0.0, 1.5], "pressure_GPa": [7.27, 0.0, -6.85], "band_gap_eV": [5.366, 5.328, 5.291], "charge_0": {"change_in_formation_energy_meV": [185, 0, -186], "mean_distance_from_H_to_its_1_nearest_C_Å": [1.143, 1.135, 1.127], "mean_distance_from_B_to_its_1_nearest_H_Å": [1.184, 1.191, 1.198]}, "charge_-1": {"change_in_formation_energy_meV": [294, 0, -290], "mean_distance_from_H_to_its_2_nearest_C_Å": [1.125, 1.13, 1.135], "mean_distance_from_B_to_its_4_nearest_C_Å": [1.554, 1.562, 1.57]}, "charge_-2": {"change_in_formation_energy_meV": [325, 0, -321], "mean_distance_from_H_to_its_2_nearest_C_Å": [1.158, 1.163, 1.169], "mean_distance_from_B_to_its_4_nearest_C_Å": [1.553, 1.561, 1.569]}, "(0/-1)_above_the_valence_band_eV": [4.429, 4.32, 4.216], "(-1/-2)_above_the_valence_band_eV": [5.104, 5.073, 5.042]}, "biaxial_strain_on_(0 0 1)_unless_another_is_named": {"strain_%": [-2.0, -1.0, 0.0, 1.0, 2.0], "stress_GPa": [-26.73, -12.88, 0.0, 11.97, 23.08], "volume_change_per_unit_strain": 1.76, "band_gap_eV": [5.069, 5.2, 5.328, 4.952, 4.591], "rise_of_the_valence_top_beyond_its_mean_slope_meV": [146, 69, 0, 130, 254], "what_spin–orbit_coupling_would_add_to_that_rise_meV": [0, 0, 0, -5, -5], "charge_0": {"plane": ["(0 0 1)", "(0 0 1)", null, "(0 1 0)", "(0 1 0)"], "change_in_formation_energy_meV": [389, 195, 0, -230, -465], "mean_distance_from_H_to_its_1_nearest_C_Å": [1.153, 1.143, 1.135, 1.124, 1.114], "mean_distance_from_B_to_its_1_nearest_H_Å": [1.179, 1.185, 1.191, 1.201, 1.212]}, "charge_-1": {"plane": ["(0 1 0)", "(0 1 0)", null, "(0 0 1)", "(0 0 1)"], "change_in_formation_energy_meV": [486, 247, 0, -485, -965], "mean_distance_from_H_to_its_2_nearest_C_Å": [1.121, 1.125, 1.13, 1.136, 1.143], "mean_distance_from_B_to_its_4_nearest_C_Å": [1.547, 1.555, 1.562, 1.572, 1.582]}, "charge_-2": {"plane": ["(0 1 0)", "(0 1 0)", null, "(0 0 1)", "(0 0 1)"], "change_in_formation_energy_meV": [393, 206, 0, -657, -1313], "mean_distance_from_H_to_its_2_nearest_C_Å": [1.15, 1.157, 1.163, 1.17, 1.176], "mean_distance_from_B_to_its_4_nearest_C_Å": [1.547, 1.554, 1.561, 1.571, 1.582]}, "(0/-1)_above_the_valence_band_eV": [4.417, 4.372, 4.32, 4.065, 3.82], "(-1/-2)_above_the_valence_band_eV": [4.98, 5.032, 5.073, 4.9, 4.725], "notes": ["At +2%, (-1/-2) lies in the conduction band, so the charge -2 isn't stable in the gap there, though the supercell holds it."]}, "uniaxial_stress_along_[1 1 0]_unless_another_is_named": {"strain_%": [-1.0, 0.0, 1.0], "stress_GPa": [-12.67, 0.0, 11.93], "volume_change_per_unit_strain": 0.87, "band_gap_eV": [5.247, 5.328, 5.13], "rise_of_the_valence_top_beyond_its_mean_slope_meV": [52, 0, 63], "what_spin–orbit_coupling_would_add_to_that_rise_meV": [-4, 0, -4], "charge_0": {"direction": ["[1 0 -1]", null, "[1 0 1]"], "change_in_formation_energy_meV": [88, 0, -142], "mean_distance_from_H_to_its_1_nearest_C_Å": [1.131, 1.135, 1.121], "mean_distance_from_B_to_its_1_nearest_H_Å": [1.19, 1.191, 1.2]}, "charge_-1": {"direction": ["[1 0 -1]", null, "[1 1 0]"], "change_in_formation_energy_meV": [12, 0, -348], "mean_distance_from_H_to_its_2_nearest_C_Å": [1.129, 1.13, 1.135], "mean_distance_from_B_to_its_4_nearest_C_Å": [1.557, 1.562, 1.567]}, "charge_-2": {"direction": ["[1 0 -1]", null, "[1 1 0]"], "change_in_formation_energy_meV": [-49, 0, -462], "mean_distance_from_H_to_its_2_nearest_C_Å": [1.163, 1.163, 1.169], "mean_distance_from_B_to_its_4_nearest_C_Å": [1.555, 1.561, 1.567]}, "(0/-1)_above_the_valence_band_eV": [4.243, 4.32, 4.113], "(-1/-2)_above_the_valence_band_eV": [5.012, 5.073, 4.959]}}, "run_times": ["HSE06 relaxation and search for lower states of the perfect supercell, in the DFT code (256 atoms): 982 s on 8 vCPUs (AMD EPYC).", "HSE06 relaxation and search for lower states, in the DFT code, 3 runs (257 atoms): 25 to 28 s each on one H200.", "HSE06 relaxations and searches for lower states under strain of the perfect supercell, in the DFT code, 4 runs (256 atoms): 34 to 77 s each on one H200.", "HSE06 relaxations and searches for lower states under strain of the perfect supercell, in the DFT code, 2 runs (256 atoms): 44 to 67 s each on one H100.", "HSE06 relaxations and searches for lower states under strain, in the DFT code, 3 runs (257 atoms): 137 to 173 s each on one H200.", "DD-r²SCAN relaxation and search for lower states of the perfect supercell, in the DFT code (256 atoms): 31 s on one H200.", "DD-r²SCAN relaxation and search for lower states, in the DFT code, 3 runs (257 atoms): 31 to 36 s each on one H200.", "r²SCAN relaxation and search for lower states of the perfect supercell, in the DFT code (256 atoms): 198 s on 8 vCPUs (AMD EPYC).", "r²SCAN relaxation and search for lower states, in the DFT code, 3 runs (257 atoms): 105 to 168 s each on 8 vCPUs (AMD EPYC)."]}